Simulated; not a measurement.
{"material": "Pnma YScO₃(001) on Pnma Sb₂Se₃(100)", "family": "junctions of semiconductors and insulators", "design": {"substrate": "Sb2Se3", "film": "YScO3", "fit": 1}, "method": "One abrupt interface between two stoichiometric slabs in vacuum, at 0 K, with the film strained to the substrate. Indices are on the axes of each space group's standard setting. Each crystal was relaxed beforehand in r²SCAN+rVV10 in VASP. The learned potential PET-MAD ranked its faces and endings, and with D3 chose the arrangement, and but for magnetic metals and some other magnets set the film's thinning and inner displacements and each slab's far face, which DFT holds as they are. r²SCAN+rVV10 in our DFT code (PAW, 480 eV, dipole correction) relaxed up to 6 Å on each side of the interface, and the same atoms of each slab alone, for up to three pairs of endings. The values are those of the pair with the highest work of separation less the cost of its two cuts, which is the potential's less what the bare slabs gain in DFT. Band edges are those of the unstrained bulk crystals in HSE06, plus any spin–orbit shift from r²SCAN in VASP, lined up by the atoms' potentials in each slab's middle, and followed to the interface along any field there.", "check_against_measurements": {"summary": "The valence offsets were compared with published measurements on 103 pairs, whatever face was measured, and the conduction offsets on 40, many of them derived from measured gaps. They were 0.91 and 0.93 eV off (root mean square). Half of the valence offsets were within 0.38 eV, but 19 missed by over 1 eV, and the worst by 3.9 eV. Sorted afterwards, those with a face that is said to be made neutral by a partly filled plane, or with a warning of a field, did no better than predicting no change, and those with a gap of over 6 eV were about 1.2 eV off. The work and the dipole are unchecked. About a fifth of the library was added after this comparison: most of its magnets, ordered alloys and semimetals, every crystal of over 24 atoms, and those with Pr, Nd or a noble gas.", "properties": {"valence offset": {"bar": "missed, with a mean error in a change of 0.92 eV, against a bar of 0.35 and 1.76 for predicting no change", "least_change_taken_as_resolved": "0.95 eV"}, "conduction offset": {"bar": "missed, with a mean error in a change of 0.70 eV, against a bar of 0.35 and 1.42 for predicting no change", "least_change_taken_as_resolved": "0.95 eV"}}}, "warnings": ["Nothing tests how far the two crystals would react in time, or whether this interface could be grown. Other faces, endings or oxygen contents can give very different values."], "substrate": {"formula": "Sb2Se3", "space_group": "Pnma", "lattice_lengths_A": [11.993, 3.991, 11.636], "face": "(100)", "cells_in_the_ending": 1, "outer_planes_before_relaxing": "Se, SbSe at 0.9 Å, SbSe at 2.0 Å, SbSe at 3.0 Å", "on_the_relaxed_bare_face": "each element's outermost atom lies at a depth of 0.0 Å for Se and 0.9 Å for Sb", "hse06_gap_eV": 1.34, "r2scan_rvv10_gap_without_spin_orbit_coupling_eV": 1.12, "spin_orbit_coupling_included": true, "bare_ionisation_energy_eV": 5.47, "bare_electron_affinity_eV": 4.13}, "film": {"formula": "YScO3", "space_group": "Pnma", "lattice_lengths_A": [5.715, 7.888, 5.417], "face": "(001)", "cells_in_the_ending": 1, "outer_planes_before_relaxing": "O₂, O at 0.3 Å, Y₂Sc₂ at 1.0 Å, O at 1.7 Å", "on_the_relaxed_bare_face": "each element's outermost atom lies at a depth of 0.0 Å for O, 0.6 Å for Y and 0.8 Å for Sc", "note": "The lattice lengths are the unstrained crystal's, and the bare levels the strained film's.", "hse06_gap_eV": 6.3, "r2scan_rvv10_gap_without_spin_orbit_coupling_eV": 5.03, "spin_orbit_coupling_included": true, "bare_ionisation_energy_eV": 6.52, "bare_electron_affinity_eV": 0.22}, "fit": "2 cells of YScO₃(001) on 2 of Sb₂Se₃(100), with [010] along [010], in 92.9 Å² and 220 atoms; the film is strained by +1.8% and +1.2% in the plane and −1.1% along its normal", "values": {"valence_offset_eV": -1.62, "conduction_offset_eV": 3.34, "work_of_separation_J_per_m2": 0.65, "shortest_distance_across_A": 2.1, "interface_dipole_eV": -0.57, "alignment": "straddling (type I), with the lower conduction edge in Sb₂Se₃ and the higher valence edge in Sb₂Se₃"}, "standard_errors": {}, "definitions": {"valence_offset_eV": "The film's valence edge less the substrate's.", "conduction_offset_eV": "The film's conduction edge less the substrate's.", "work_of_separation_J_per_m2": "The energy to part the interface into two relaxed slabs, with the film still strained.", "shortest_distance_across_A": "The shortest distance between an atom of the substrate and one of the film.", "interface_dipole_eV": "How far joining raises the film's levels against the substrate's, from where a common vacuum level puts them."}, "search": ["the learned potential PET-MAD, with D3's dispersion, relaxed 32 placings, and has a work of separation of 0.72 J/m² for this one", "Sb₂Se₃ ends, before relaxing and in one cell of its face, in Se, SbSe at 0.9 Å, SbSe at 2.0 Å, SbSe at 3.0 Å", "YScO₃ ends, before relaxing and in one cell of its face, in O₂, O at 0.3 Å, Y₂Sc₂ at 1.0 Å, O at 1.7 Å"], "other_endings": [], "bonding": "shortest distance across 2.10 Å (O–Sb, the film's atom first); contacts within 1.17 times their covalent radii and 0.7 Å of both atoms' shortest: O–Sb 1.1 per nm² at 2.10 Å, Sc–Se 2.2 per nm² at 2.87–2.88 Å, Y–Se 4.3 per nm² at 3.13–3.43 Å", "structure": {"cell_A": [[7.983, 0.0, 0.0], [0.0, 11.636, 0.0], [0.0, 0.0, 56.0]], "symbols": "Se Sb Se Se Sb Sb Se Se Sb Se Se Sb Se Se Sb Sb Se Se Sb Se Se Sb Se Se Sb Sb Se Se Sb Se Se Sb Se Se Sb Sb Se Se Sb Se Se Sb Se Se Sb Sb Se Se Sb Se Se Sb Se Se Sb Sb Se Se Sb Se Se Sb Se Se Sb Sb Se Se Sb Se Se Sb Se Se Sb Sb Se Se Sb Se O O O Y Sc Sc Y O O O O O O Y Sc Sc Y O O O O O O Y Sc Sc Y O O O O O O Y Sc Sc Y O O O O O O Y Sc Sc Y O O O O O O Y Sc Sc Y O O O O O O Y Sc Sc Y O O O O O O Y Sc Sc Y O O O O O O Y Sc Sc Y O O O O O O Y Sc Sc Y O O O O O O Y Sc Sc Y O O O O O O Y Sc Sc Y O O O O O O Y Sc Sc Y O O O O O O Y Sc Sc Y O O O", "substrate_atoms": 80, "positions_from_the_learned_potential_A": [[0.99, 2.22, 6.81], [2.99, 0.53, 7.69], [2.99, 5.28, 7.63], [1.0, 10.08, 8.81], [0.99, 4.04, 8.88], [2.99, 7.88, 9.79], [2.99, 1.49, 10.06], [0.99, 6.42, 10.9], [0.99, 11.21, 11.14], [2.99, 9.39, 11.96], [1.0, 3.57, 12.92], [2.99, 5.38, 13.7], [2.99, 0.63, 13.91], [1.0, 7.3, 14.8], [1.0, 2.0, 15.08], [2.99, 9.64, 15.8], [2.99, 4.33, 16.08], [1.0, 11.0, 16.97], [1.0, 6.26, 17.18], [2.99, 8.07, 17.96], [1.0, 2.25, 18.91], [2.99, 0.44, 19.69], [2.99, 5.18, 19.91], [1.0, 10.15, 20.8], [1.0, 3.82, 21.08], [2.99, 7.81, 21.8], [2.99, 1.49, 22.08], [1.0, 6.45, 22.97], [1.0, 11.2, 23.18], [2.99, 9.39, 23.96], [1.0, 3.63, 24.92], [2.92, 5.59, 25.75], [2.97, 0.69, 25.95], [0.99, 7.25, 26.86], [1.0, 2.19, 27.06], [3.0, 10.16, 27.59], [3.03, 4.3, 28.06], [1.0, 11.11, 29.08], [0.99, 6.37, 29.63], [3.04, 8.06, 29.86], [4.99, 2.22, 6.81], [6.98, 0.53, 7.69], [6.98, 5.28, 7.63], [4.99, 10.08, 8.81], [4.98, 4.04, 8.88], [6.98, 7.88, 9.79], [6.98, 1.49, 10.06], [4.99, 6.42, 10.9], [4.98, 11.21, 11.14], [6.99, 9.39, 11.96], [4.99, 3.57, 12.92], [6.99, 5.38, 13.7], [6.99, 0.63, 13.91], [4.99, 7.3, 14.8], [4.99, 2.0, 15.08], [6.99, 9.64, 15.8], [6.99, 4.33, 16.08], [4.99, 11.0, 16.97], [4.99, 6.26, 17.18], [6.99, 8.07, 17.96], [4.99, 2.25, 18.91], [6.99, 0.44, 19.69], [6.99, 5.18, 19.91], [4.99, 10.15, 20.8], [4.99, 3.82, 21.08], [6.99, 7.81, 21.8], [6.99, 1.49, 22.08], [4.99, 6.45, 22.97], [4.99, 11.2, 23.18], [6.99, 9.39, 23.96], [4.99, 3.64, 24.88], [7.03, 5.58, 25.74], [7.02, 0.69, 25.96], [4.99, 7.31, 26.8], [4.99, 2.4, 27.11], [6.98, 10.16, 27.59], [6.95, 4.3, 28.06], [4.99, 11.03, 29.1], [4.98, 6.16, 29.12], [6.93, 8.06, 29.86], [2.79, 3.26, 49.19], [7.19, 3.26, 49.18], [4.99, 1.52, 48.89], [1.0, 4.29, 48.48], [6.95, 1.4, 48.41], [3.03, 1.4, 48.42], [4.99, 3.78, 48.41], [1.0, 6.59, 48.14], [3.55, 5.28, 47.38], [6.43, 5.29, 47.38], [3.42, 2.25, 46.66], [6.54, 2.26, 46.66], [1.0, 3.72, 46.42], [4.99, 6.59, 45.94], [6.97, 4.11, 45.75], [3.01, 4.11, 45.75], [1.0, 1.56, 45.63], [4.99, 4.41, 45.06], [2.41, 5.84, 44.73], [7.57, 5.84, 44.73], [2.45, 2.94, 44.09], [7.54, 2.94, 44.09], [4.99, 1.49, 43.78], [1.0, 4.45, 43.2], [6.99, 1.16, 43.08], [3.0, 1.16, 43.08], [4.98, 3.69, 42.97], [1.0, 6.64, 42.39], [3.53, 5.19, 42.07], [6.43, 5.19, 42.07], [3.53, 2.28, 41.41], [6.43, 2.28, 41.41], [1.0, 3.73, 41.1], [4.99, 6.59, 40.52], [6.98, 4.07, 40.4], [2.99, 4.07, 40.4], [1.0, 1.54, 40.29], [4.99, 4.4, 39.71], [2.45, 5.85, 39.39], [7.53, 5.85, 39.39], [2.45, 2.94, 38.74], [7.54, 2.94, 38.74], [4.99, 1.49, 38.42], [1.0, 4.45, 37.84], [6.99, 1.16, 37.72], [3.0, 1.16, 37.72], [4.98, 3.69, 37.61], [1.0, 6.64, 37.03], [3.53, 5.19, 36.72], [6.43, 5.19, 36.71], [3.6, 2.34, 36.13], [6.37, 2.34, 36.13], [1.0, 3.69, 35.73], [4.99, 6.6, 35.2], [6.98, 4.02, 35.09], [3.0, 4.02, 35.08], [1.0, 1.51, 34.86], [4.99, 4.44, 34.38], [2.42, 5.82, 34.08], [7.55, 5.82, 34.08], [2.44, 2.88, 33.41], [7.53, 2.89, 33.4], [4.99, 1.61, 32.58], [0.99, 4.42, 32.62], [6.98, 0.91, 32.49], [2.99, 0.92, 32.49], [5.0, 3.86, 32.31], [1.0, 6.6, 31.76], [3.26, 4.95, 31.57], [6.75, 4.95, 31.57], [2.79, 9.08, 49.19], [7.19, 9.08, 49.18], [4.99, 7.34, 48.89], [1.0, 10.11, 48.48], [6.95, 7.22, 48.41], [3.03, 7.21, 48.42], [4.99, 9.6, 48.41], [1.0, 0.77, 48.14], [3.55, 11.1, 47.38], [6.43, 11.11, 47.38], [3.42, 8.07, 46.66], [6.54, 8.08, 46.66], [1.0, 9.54, 46.42], [4.99, 0.77, 45.94], [6.97, 9.93, 45.75], [3.01, 9.93, 45.75], [1.0, 7.38, 45.63], [4.99, 10.23, 45.06], [2.41, 0.02, 44.73], [7.57, 0.03, 44.73], [2.45, 8.76, 44.09], [7.54, 8.76, 44.09], [4.99, 7.31, 43.78], [1.0, 10.27, 43.2], [6.99, 6.97, 43.08], [3.0, 6.97, 43.08], [4.98, 9.5, 42.97], [1.0, 0.82, 42.39], [3.53, 11.01, 42.07], [6.43, 11.01, 42.07], [3.53, 8.1, 41.41], [6.43, 8.1, 41.41], [1.0, 9.55, 41.1], [4.99, 0.78, 40.52], [6.98, 9.88, 40.4], [2.99, 9.89, 40.4], [1.0, 7.36, 40.29], [4.99, 10.22, 39.71], [2.45, 0.03, 39.39], [7.53, 0.03, 39.39], [2.45, 8.76, 38.74], [7.54, 8.76, 38.74], [4.99, 7.31, 38.42], [1.0, 10.27, 37.84], [6.99, 6.97, 37.72], [3.0, 6.97, 37.72], [4.98, 9.5, 37.61], [1.0, 0.82, 37.03], [3.53, 11.01, 36.72], [6.43, 11.01, 36.71], [3.54, 8.11, 36.06], [6.44, 8.11, 36.06], [1.0, 9.61, 35.7], [4.99, 0.73, 35.22], [6.99, 9.88, 34.99], [2.99, 9.88, 34.98], [1.0, 7.4, 34.9], [4.99, 10.15, 34.31], [2.82, 0.23, 34.33], [7.16, 0.23, 34.33], [2.4, 8.65, 33.38], [7.58, 8.65, 33.38], [4.99, 7.27, 32.92], [1.0, 9.98, 31.98], [6.95, 6.8, 32.41], [3.03, 6.79, 32.41], [4.98, 9.61, 32.19], [0.99, 0.59, 32.29], [3.21, 10.75, 31.69], [6.76, 10.74, 31.69]], "relaxed_positions_A": [[0.99, 2.22, 6.81], [2.99, 0.53, 7.69], [2.99, 5.28, 7.63], [1.0, 10.08, 8.81], [0.99, 4.04, 8.88], [2.99, 7.88, 9.79], [2.99, 1.49, 10.06], [0.99, 6.42, 10.9], [0.99, 11.21, 11.14], [2.99, 9.39, 11.96], [1.0, 3.57, 12.92], [2.99, 5.38, 13.7], [2.99, 0.63, 13.91], [1.0, 7.3, 14.8], [1.0, 2.0, 15.08], [2.99, 9.64, 15.8], [2.99, 4.33, 16.08], [1.0, 11.0, 16.97], [1.0, 6.26, 17.18], [2.99, 8.07, 17.96], [1.0, 2.25, 18.91], [2.99, 0.44, 19.69], [2.99, 5.18, 19.91], [1.0, 10.15, 20.8], [1.0, 3.82, 21.08], [2.99, 7.81, 21.8], [2.99, 1.49, 22.08], [1.0, 6.45, 22.97], [1.0, 11.2, 23.18], [2.99, 9.39, 23.96], [1.0, 3.59, 24.86], [2.92, 5.55, 25.7], [2.96, 0.63, 25.93], [0.99, 7.17, 26.86], [1.0, 2.15, 27.0], [3.0, 10.11, 27.61], [3.03, 4.25, 27.99], [1.0, 11.08, 29.1], [0.99, 6.36, 29.7], [3.05, 8.06, 29.87], [4.99, 2.22, 6.81], [6.98, 0.53, 7.69], [6.98, 5.28, 7.63], [4.99, 10.08, 8.81], [4.98, 4.04, 8.88], [6.98, 7.88, 9.79], [6.98, 1.49, 10.06], [4.99, 6.42, 10.9], [4.98, 11.21, 11.14], [6.99, 9.39, 11.96], [4.99, 3.57, 12.92], [6.99, 5.38, 13.7], [6.99, 0.63, 13.91], [4.99, 7.3, 14.8], [4.99, 2.0, 15.08], [6.99, 9.64, 15.8], [6.99, 4.33, 16.08], [4.99, 11.0, 16.97], [4.99, 6.26, 17.18], [6.99, 8.07, 17.96], [4.99, 2.25, 18.91], [6.99, 0.44, 19.69], [6.99, 5.18, 19.91], [4.99, 10.15, 20.8], [4.99, 3.82, 21.08], [6.99, 7.81, 21.8], [6.99, 1.49, 22.08], [4.99, 6.45, 22.97], [4.99, 11.2, 23.18], [6.99, 9.39, 23.96], [4.99, 3.58, 24.82], [7.05, 5.55, 25.7], [7.02, 0.63, 25.93], [4.99, 7.26, 26.77], [4.99, 2.36, 27.05], [6.98, 10.11, 27.62], [6.95, 4.25, 27.99], [4.99, 11.02, 29.11], [4.98, 6.15, 29.13], [6.92, 8.06, 29.87], [2.79, 3.27, 49.21], [7.19, 3.28, 49.21], [4.99, 1.54, 48.91], [1.0, 4.31, 48.51], [6.95, 1.41, 48.44], [3.03, 1.41, 48.44], [4.99, 3.79, 48.43], [1.0, 6.61, 48.17], [3.55, 5.3, 47.41], [6.43, 5.3, 47.41], [3.42, 2.27, 46.69], [6.54, 2.28, 46.69], [1.0, 3.74, 46.45], [4.99, 6.61, 45.96], [6.97, 4.12, 45.77], [3.01, 4.12, 45.78], [1.0, 1.57, 45.65], [4.99, 4.42, 45.09], [2.41, 5.86, 44.75], [7.57, 5.86, 44.75], [2.45, 2.95, 44.12], [7.54, 2.95, 44.12], [4.99, 1.51, 43.8], [1.0, 4.46, 43.22], [6.99, 1.17, 43.11], [3.0, 1.17, 43.11], [4.98, 3.7, 42.99], [1.0, 6.65, 42.41], [3.53, 5.21, 42.1], [6.43, 5.21, 42.1], [3.53, 2.3, 41.44], [6.43, 2.3, 41.44], [1.0, 3.74, 41.12], [4.99, 6.61, 40.54], [6.98, 4.08, 40.43], [2.99, 4.08, 40.43], [1.0, 1.55, 40.31], [4.99, 4.41, 39.74], [2.45, 5.86, 39.42], [7.53, 5.86, 39.42], [2.45, 2.95, 38.76], [7.54, 2.95, 38.76], [4.99, 1.51, 38.44], [1.0, 4.46, 37.87], [6.99, 1.17, 37.75], [3.0, 1.17, 37.75], [4.98, 3.7, 37.63], [1.0, 6.65, 37.06], [3.53, 5.21, 36.74], [6.43, 5.21, 36.74], [3.6, 2.36, 36.14], [6.38, 2.36, 36.14], [1.0, 3.71, 35.74], [4.99, 6.62, 35.24], [6.98, 4.03, 35.11], [3.0, 4.03, 35.11], [1.0, 1.53, 34.89], [4.99, 4.47, 34.4], [2.42, 5.84, 34.11], [7.56, 5.84, 34.11], [2.45, 2.91, 33.42], [7.52, 2.91, 33.42], [4.99, 1.63, 32.63], [0.99, 4.45, 32.65], [6.98, 0.95, 32.52], [2.99, 0.95, 32.52], [5.0, 3.88, 32.34], [1.0, 6.63, 31.78], [3.25, 4.99, 31.59], [6.74, 4.99, 31.59], [2.79, 9.09, 49.21], [7.19, 9.09, 49.21], [4.99, 7.36, 48.91], [1.0, 10.12, 48.51], [6.95, 7.23, 48.44], [3.03, 7.23, 48.44], [4.99, 9.61, 48.43], [1.0, 0.79, 48.17], [3.55, 11.11, 47.41], [6.43, 11.12, 47.41], [3.42, 8.09, 46.69], [6.54, 8.1, 46.69], [1.0, 9.56, 46.45], [4.99, 0.79, 45.96], [6.97, 9.94, 45.77], [3.01, 9.94, 45.78], [1.0, 7.39, 45.65], [4.99, 10.24, 45.09], [2.41, 0.04, 44.75], [7.57, 0.04, 44.75], [2.45, 8.77, 44.12], [7.54, 8.77, 44.12], [4.99, 7.32, 43.8], [1.0, 10.28, 43.22], [6.99, 6.99, 43.11], [3.0, 6.99, 43.11], [4.98, 9.52, 42.99], [1.0, 0.83, 42.41], [3.53, 11.02, 42.1], [6.43, 11.03, 42.1], [3.53, 8.12, 41.44], [6.43, 8.12, 41.44], [1.0, 9.56, 41.12], [4.99, 0.79, 40.54], [6.98, 9.9, 40.43], [2.99, 9.9, 40.43], [1.0, 7.37, 40.31], [4.99, 10.23, 39.74], [2.45, 0.04, 39.42], [7.53, 0.05, 39.42], [2.45, 8.77, 38.76], [7.54, 8.77, 38.76], [4.99, 7.32, 38.44], [1.0, 10.28, 37.87], [6.99, 6.99, 37.75], [3.0, 6.99, 37.75], [4.98, 9.52, 37.63], [1.0, 0.83, 37.06], [3.53, 11.02, 36.74], [6.43, 11.03, 36.74], [3.53, 8.12, 36.07], [6.44, 8.12, 36.08], [1.0, 9.63, 35.72], [4.99, 0.73, 35.24], [6.99, 9.9, 35.02], [2.98, 9.9, 35.02], [1.0, 7.42, 34.95], [4.99, 10.18, 34.34], [2.8, 0.25, 34.35], [7.17, 0.25, 34.35], [2.4, 8.67, 33.4], [7.58, 8.67, 33.4], [4.99, 7.31, 32.96], [1.0, 10.03, 32.05], [6.95, 6.83, 32.47], [3.03, 6.82, 32.46], [4.98, 9.64, 32.23], [0.99, 0.64, 32.3], [3.21, 10.77, 31.72], [6.77, 10.77, 31.73]], "largest_force_eV_per_A": 0.035}, "run_times": ["structure search with the learned potential PET-MAD and D3 (220 atoms): 393 s on 16 vCPUs (AMD EPYC).", "r²SCAN+rVV10 potentials and edges of a bulk crystal in our DFT code, 2 runs (20 atoms): 13 to 27 s each on 16 vCPUs (AMD EPYC).", "HSE06 band edges of a bulk crystal in our DFT code (20 atoms): 43 s on 16 vCPUs (AMD EPYC).", "HSE06 band edges of a bulk crystal in our DFT code (20 atoms): 14 s on 60 vCPUs (AMD EPYC).", "r²SCAN+rVV10 relaxation of a slab in our DFT code, 3 runs (80 to 220 atoms): 110 to 1,159 s each on 16 vCPUs (AMD EPYC, Intel Xeon).", "r²SCAN+rVV10 single point of a slab in our DFT code, 3 runs (80 to 220 atoms): 82 to 591 s each on 16 vCPUs (AMD EPYC, Intel Xeon)."]}